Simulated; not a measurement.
{"formula": "BaNb2O4", "space_group": "Pbcm", "property": "Seebeck coefficient against doping and temperature", "of": {"carriers": "electrons"}, "method": {"name": "Boltzmann equation at a constant relaxation time, on r²SCAN's bands with spin–orbit coupling", "program": "The DFT code and BoltzTraP2 26.3.1", "known_error": "In our tests on 18 doped crystals with gaps under 1 eV in r²SCAN, it missed 76 measured coefficients by 24 μV/K in the median, and nine in ten by under 100. Our checks add no k-points between the lines that a note describes, so a value can occasionally be off by several times what they show, above all where many bands cross near an edge, as in a supercell."}, "notes": ["Each mass is that of one parabolic band with as many electrons and the same conductivity or Seebeck coefficient. Those are of the electrons alone, and count the undoped crystal's own among them.", "The values without an axis are for grains of all orientations side by side.", "While one sign of carrier conducts, the coefficient depends on how the relaxation time changes with energy, and not on its length. The second set of values has scattering in proportion to the density of states, which in doped crystals missed measurements by more, nearly always falling short, and sometimes had the wrong sign.", "Doping only moves the Fermi level in the static crystal's bands, which is crude at 10²¹ per cm³. Phonon drag and polarons are left out, and whether the crystal can be so doped or so heated isn't calculated."], "caution": "Some of these results are doubtful; see the notes after them.", "structure": {"cell": {"a": 5.12, "b": 13.248, "c": 5.907}, "sites": [["Ba", "4d", 0.2085, 0.0038, 0.25], ["Nb", "4c", 0.3481, 0.25, 0], ["Nb", "4d", 0.1533, 0.748, 0.25], ["O", "4d", 0.4815, 0.6519, 0.25], ["O", "4d", 0.4882, 0.8451, 0.25], ["O", "8e", 0.0127, 0.1513, 0.5045]], "relaxed_in": "r²SCAN", "starting_structure": "a guess, made by putting other elements into another crystal's structure, and relaxing or resizing it with learned potentials"}, "values": {"net_doping_per_cm3": [1e+18, 1e+19, 1e+20, 1e+21], "seebeck_coefficient_microvolt_per_K": {"300 K": [-665, -467, -271, -95], "600 K": [-735, -537, -340, -147], "900 K": [-325, -564, -375, -178]}, "seebeck_coefficient_with_scattering_by_density_of_states_microvolt_per_K": {"300 K": [-645, -448, -256, -111], "600 K": [-724, -536, -339, -147], "900 K": [362, -488, -368, -168]}, "seebeck_coefficient_by_axis_microvolt_per_K": {"a": {"300 K": [-653, -455, -259, -92], "600 K": [-733, -536, -339, -152], "900 K": [-369, -571, -382, -188]}, "b": {"300 K": [-671, -473, -276, -90], "600 K": [-727, -530, -331, -132], "900 K": [-210, -543, -357, -156]}, "c": {"300 K": [-677, -478, -282, -100], "600 K": [-741, -544, -346, -150], "900 K": [-348, -567, -377, -178]}}, "conductivity_over_relaxation_time_1e18_per_ohm_m_s": {"300 K": [0.019, 0.19, 1.8, 16], "600 K": [0.017, 0.17, 1.7, 16], "900 K": [0.028, 0.16, 1.6, 16]}, "conductivity_over_relaxation_time_by_axis_1e18_per_ohm_m_s": {"a": {"300 K": [0.025, 0.25, 2.4, 19], "600 K": [0.021, 0.21, 2.1, 20], "900 K": [0.035, 0.21, 2.1, 21]}, "b": {"300 K": [0.012, 0.12, 1.2, 11], "600 K": [0.011, 0.11, 1.1, 10], "900 K": [0.02, 0.1, 1.0, 9.4]}, "c": {"300 K": [0.019, 0.19, 1.9, 17], "600 K": [0.018, 0.18, 1.8, 18], "900 K": [0.031, 0.18, 1.8, 18]}}, "undoped_seebeck_coefficient_microvolt_per_K": {"600 K": 309, "900 K": 180}, "undoped_seebeck_coefficient_with_scattering_by_density_of_states_microvolt_per_K": {"600 K": 771, "900 K": 503}, "undoped_seebeck_coefficient_by_axis_microvolt_per_K": {"a": {"600 K": 247, "900 K": 138}, "b": {"600 K": 438, "900 K": 269}, "c": {"600 K": 272, "900 K": 160}}, "undoped_conductivity_over_relaxation_time_1e18_per_ohm_m_s": {"600 K": 0.00076, "900 K": 0.028}, "undoped_conductivity_over_relaxation_time_by_axis_1e18_per_ohm_m_s": {"a": {"600 K": 0.00087, "900 K": 0.033}, "b": {"600 K": 0.00065, "900 K": 0.022}, "c": {"600 K": 0.00078, "900 K": 0.029}}, "undoped_carriers_of_each_sign_per_cm3": {"600 K": 1.3e+16, "900 K": 5.3e+17}, "fermi_level_above_the_conduction_band_bottom_eV": {"300 K": [-0.14, -0.08, -0.02, 0.07], "600 K": [-0.33, -0.21, -0.09, 0.06], "900 K": [-0.52, -0.36, -0.17, 0.04]}, "conductivity_mass_in_electron_masses": {"300 K": [1.5, 1.5, 1.5, 1.8], "600 K": [1.7, 1.7, 1.7, 1.8], "900 K": [1.7, 1.7, 1.7, 1.8]}, "seebeck_mass_in_electron_masses": {"300 K": [3.8, 3.8, 3.7, 3.4], "600 K": [3.3, 3.3, 3.2, 3.0], "900 K": [2.9, 2.9, 2.9, 2.6]}, "highest_power_factor_over_relaxation_time_1e10_W_per_m_K2_s": {"300 K": 17, "600 K": 35, "900 K": 51}, "doping_at_that_power_factor_per_cm3": {"300 K": 4e+20, "600 K": 8e+20, "900 K": 1e+21}, "seebeck_coefficient_at_that_power_factor_microvolt_per_K": {"300 K": -168, "600 K": -166, "900 K": -178}, "gap_of_these_bands_eV": 0.96}, "ground_state": {"method": "r²SCAN", "program": "dft", "energy_above_hull_meV_per_atom": 44, "magnetic_order": "none"}, "notes_on_the_results": {"notes": ["The undoped crystal's own electrons and holes change the coefficient by 10 μV/K or more up to 10¹⁸ per cm³ at 900 K, and the second set's often at heavier doping and lower temperature too. Those values hang on the gap, and on giving electrons and holes the same relaxation time. r²SCAN usually makes a gap too narrow.", "The bands have a gap of 0.96 eV, against a gap of 0.96 eV without spin–orbit coupling.", "The sums count the calculated bands' states within 1.2 eV of the band edges, with BoltzTraP2's limit on the Fermi function's argument (fd._FD_XMAX) set to 60. For the second set, our script finds the mean squared velocity at each energy in bins of 0.005 meV, on up to eight randomly shifted k-meshes.", "BoltzTraP2 interpolated the bands from 810 k-points that symmetry leaves distinct, and misses further points near the edges by about 1 meV. The crystal's lattice planes lie up to 13.2 Å apart, so each k-point near a band edge was put on a line of 16 across the zone, at right angles to those planes. As a check, the sums were repeated with lines of half as many, and with a Fourier series that is smoother from one line to the next, each time with other random shifts. That changes the given tables of Seebeck coefficients and conductivities by 3% or less, with a coefficient's size taken as at least 86 μV/K and at most 500.", "The undoped values hang on the gap, and the coefficient above all on the assumption that electrons and holes have the same relaxation time. At 600 K they hold only for a perfect crystal, since a real one's defects can outnumber so few carriers. At 300 K so few carriers cross the gap that they aren't given.", "The highest power factor is sought among the dopings of 10¹⁷ to 10²¹ per cm³ that give the coefficient the carriers' own sign, and leave the Fermi level within 0.5 eV of the gap. At 900 K it is still rising at one of those limits.", "The remaining notes are on the crystal's structure and ground state.", "At its size, the gap in r²SCAN is typically 20 to 40% too narrow, by our tests, and can be under half the real one."]}, "run_times": {"this_property": ["r²SCAN+SOC single point with band energies, 3 runs (28 atoms, 48 k-points): from 56 s (bands at 27 k-points) to 3.8 min (bands at 142 k-points) on 16 vCPUs (Intel Xeon), summing to 6.7 min.", "r²SCAN+SOC single point with band energies, 4 runs (28 atoms, 48 k-points): from 1.9 min to 5.2 min (both of those: bands at 143 k-points) on 16 vCPUs (Intel Xeon), summing to 16 min.", "BoltzTraP2, band interpolation and Boltzmann transport, 3 runs (28 atoms, 18 bands): from 15 s (424 irreducible k-points) to 26 s (810 irreducible k-points) on 4 vCPUs, summing to 67 s.", "Together these used 6.2 vCPU-hours."]}}